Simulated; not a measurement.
{"material": "P4₂/nmc HfO₂(001) on P6₃mc ZnO(10-10)", "family": "junctions of semiconductors and insulators", "design": {"substrate": "ZnO", "film": "HfO2 P4_2/nmc", "fit": 1}, "method": "One abrupt interface between two stoichiometric slabs in vacuum, at 0 K, with the film strained to the substrate. Indices are on the axes of each space group's standard setting. Each crystal was relaxed beforehand in r²SCAN+rVV10 in VASP. The learned potential PET-MAD ranked its faces and endings, and with D3 chose the arrangement, and but for magnetic metals and some other magnets set the film's thinning and inner displacements and each slab's far face, which DFT holds as they are. r²SCAN+rVV10 in our DFT code (PAW, 480 eV, dipole correction) relaxed up to 6 Å on each side of the interface, and the same atoms of each slab alone, for up to three pairs of endings. The values are those of the pair with the highest work of separation less the cost of its two cuts, which is the potential's less what the bare slabs gain in DFT. Band edges are those of the unstrained bulk crystals in HSE06, plus any spin–orbit shift from r²SCAN in VASP, lined up by the atoms' potentials in each slab's middle, and followed to the interface along any field there.", "check_against_measurements": {"summary": "The valence offsets were compared with published measurements on 103 pairs, whatever face was measured, and the conduction offsets on 40, many of them derived from measured gaps. They were 0.91 and 0.93 eV off (root mean square). Half of the valence offsets were within 0.38 eV, but 19 missed by over 1 eV, and the worst by 3.9 eV. Sorted afterwards, those with a face that is said to be made neutral by a partly filled plane, or with a warning of a field, did no better than predicting no change, and those with a gap of over 6 eV were about 1.2 eV off. The work and the dipole are unchecked. About a fifth of the library was added after this comparison: most of its magnets, ordered alloys and semimetals, every crystal of over 24 atoms, and those with Pr, Nd or a noble gas.", "properties": {"valence offset": {"bar": "missed, with a mean error in a change of 0.92 eV, against a bar of 0.35 and 1.76 for predicting no change", "least_change_taken_as_resolved": "0.95 eV"}, "conduction offset": {"bar": "missed, with a mean error in a change of 0.70 eV, against a bar of 0.35 and 1.42 for predicting no change", "least_change_taken_as_resolved": "0.95 eV"}}}, "warnings": ["Nothing tests how far the two crystals would react in time, or whether this interface could be grown. Other faces, endings or oxygen contents can give very different values."], "substrate": {"formula": "ZnO", "space_group": "P6_3mc", "lattice_lengths_A": [3.232, 3.232, 5.202], "face": "(10-10)", "cells_in_the_ending": 1, "outer_planes_before_relaxing": "ZnO, ZnO at 0.9 Å, ZnO at 2.8 Å", "on_the_relaxed_bare_face": "each element's outermost atom lies at a depth of 0.0 Å for O and 0.3 Å for Zn", "hse06_gap_eV": 2.52, "r2scan_rvv10_gap_without_spin_orbit_coupling_eV": 1.19, "spin_orbit_coupling_included": true, "bare_ionisation_energy_eV": 7.07, "bare_electron_affinity_eV": 4.55}, "film": {"formula": "HfO2", "space_group": "P4_2/nmc", "lattice_lengths_A": [3.564, 3.564, 5.152], "face": "(001)", "cells_in_the_ending": 1, "outer_planes_before_relaxing": "O, Hf at 1.0 Å, O at 2.1 Å, O at 2.6 Å", "on_the_relaxed_bare_face": "each element's outermost atom lies at a depth of 0.0 Å for O and 0.9 Å for Hf", "note": "The lattice lengths are the unstrained crystal's, and the bare levels the strained film's.", "hse06_gap_eV": 6.3, "r2scan_rvv10_gap_without_spin_orbit_coupling_eV": 5.16, "spin_orbit_coupling_included": true, "bare_ionisation_energy_eV": 9.0, "bare_electron_affinity_eV": 2.7}, "fit": "4 cells of HfO₂(001) on 3 of ZnO(10-10), with [110] along [0001], in 50.4 Å² and 180 atoms; the film is strained by +3.2% and −3.8% in the plane and +0.7% along its normal", "values": {"valence_offset_eV": -1.11, "conduction_offset_eV": 2.67, "work_of_separation_J_per_m2": 1.87, "shortest_distance_across_A": 1.95, "interface_dipole_eV": 0.82, "alignment": "straddling (type I), with the lower conduction edge in ZnO and the higher valence edge in ZnO"}, "standard_errors": {}, "definitions": {"valence_offset_eV": "The film's valence edge less the substrate's.", "conduction_offset_eV": "The film's conduction edge less the substrate's.", "work_of_separation_J_per_m2": "The energy to part the interface into two relaxed slabs, with the film still strained.", "shortest_distance_across_A": "The shortest distance between an atom of the substrate and one of the film.", "interface_dipole_eV": "How far joining raises the film's levels against the substrate's, from where a common vacuum level puts them."}, "search": ["the learned potential PET-MAD, with D3's dispersion, relaxed 32 placings, and has a work of separation of 1.79 J/m² for this one", "ZnO ends, before relaxing and in one cell of its face, in ZnO, ZnO at 0.9 Å, ZnO at 2.8 Å", "HfO₂ ends, before relaxing and in one cell of its face, in O, Hf at 1.0 Å, O at 2.1 Å, O at 2.6 Å"], "other_endings": [], "bonding": "shortest distance across 1.95 Å (O–Zn, the film's atom first); contacts within 1.17 times their covalent radii and 0.7 Å of both atoms' shortest: O–Zn 7.9 per nm² at 1.95–2.12 Å, Hf–O 5.9 per nm² at 2.12–2.29 Å", "structure": {"cell_A": [[0.0, 5.202, 0.0], [-9.696, 0.0, 0.0], [0.0, 0.0, 53.76]], "symbols": "Zn O Zn O Zn O Zn O Zn O Zn O Zn O Zn O Zn O Zn O Zn O Zn O Zn O Zn O Zn O Zn O Zn O Zn O Zn O Zn O Zn O Zn O Zn O Zn O Zn O Zn O Zn O Zn O Zn O Zn O Zn O Zn O Zn O Zn O Zn O Zn O Zn O Zn O Zn O Zn O Zn O Zn O Zn O Zn O Zn O Zn O Zn O Zn O O Hf O O Hf O O Hf O O Hf O O Hf O O Hf O O Hf O O Hf O O Hf O O Hf O O Hf O O Hf O O Hf O O Hf O O Hf O O Hf O O Hf O O Hf O O Hf O O Hf O O Hf O O Hf O O Hf O O Hf O O Hf O O Hf O O Hf O O Hf O", "substrate_atoms": 96, "positions_from_the_learned_potential_A": [[-4.86, 5.03, 7.25], [-4.85, 3.22, 6.92], [-3.23, 2.61, 7.73], [-3.24, 0.64, 7.85], [-3.23, 5.19, 9.76], [-3.23, 3.23, 9.68], [-4.85, 2.62, 10.6], [-4.85, 0.64, 10.63], [-4.85, 0.0, 12.49], [-4.85, 3.23, 12.49], [-3.23, 2.6, 13.42], [-3.23, 0.63, 13.42], [-3.23, 0.0, 15.29], [-3.23, 3.23, 15.29], [-4.85, 2.6, 16.22], [-4.85, 0.63, 16.22], [-4.85, 0.0, 18.08], [-4.85, 3.23, 18.08], [-3.23, 2.6, 19.02], [-3.23, 0.63, 19.02], [-3.23, 0.0, 20.88], [-3.23, 3.23, 20.88], [-4.85, 2.6, 21.82], [-4.85, 0.63, 21.82], [-4.91, 5.18, 23.66], [-4.9, 3.21, 23.66], [-6.5, 2.55, 24.61], [-6.46, 0.57, 24.72], [-3.2, 5.17, 26.25], [-3.29, 3.22, 26.27], [-4.81, 2.41, 27.2], [-4.67, 0.35, 27.47], [-1.62, 5.03, 7.25], [-1.62, 3.22, 6.92], [-0.0, 2.61, 7.73], [-0.01, 0.64, 7.85], [-0.0, 5.19, 9.76], [-0.0, 3.23, 9.68], [-1.62, 2.62, 10.6], [-1.62, 0.64, 10.63], [-1.62, 0.0, 12.49], [-1.62, 3.23, 12.49], [-0.0, 2.6, 13.42], [-0.0, 0.63, 13.42], [-0.0, 0.0, 15.29], [-0.0, 3.23, 15.29], [-1.62, 2.6, 16.22], [-1.62, 0.63, 16.22], [-1.62, 0.0, 18.08], [-1.62, 3.23, 18.08], [-0.0, 2.6, 19.02], [-0.0, 0.63, 19.02], [-0.0, 0.0, 20.88], [-0.0, 3.23, 20.88], [-1.62, 2.6, 21.82], [-1.62, 0.63, 21.82], [-1.53, 0.03, 23.67], [-1.56, 3.26, 23.66], [-3.22, 2.59, 24.44], [-3.23, 0.63, 24.46], [-0.12, 0.21, 26.64], [-0.01, 3.42, 26.52], [-1.69, 2.81, 27.32], [-1.86, 0.86, 27.45], [-8.09, 5.03, 7.25], [-8.08, 3.22, 6.92], [-6.47, 2.61, 7.73], [-6.47, 0.64, 7.85], [-6.47, 5.19, 9.76], [-6.47, 3.23, 9.68], [-8.08, 2.62, 10.6], [-8.08, 0.64, 10.63], [-8.08, 0.0, 12.49], [-8.08, 3.23, 12.49], [-6.46, 2.6, 13.42], [-6.46, 0.63, 13.42], [-6.46, 0.0, 15.29], [-6.46, 3.23, 15.29], [-8.08, 2.6, 16.22], [-8.08, 0.63, 16.22], [-8.08, 0.0, 18.08], [-8.08, 3.23, 18.08], [-6.46, 2.6, 19.02], [-6.46, 0.63, 19.02], [-6.46, 0.0, 20.88], [-6.46, 3.23, 20.88], [-8.08, 2.6, 21.82], [-8.08, 0.63, 21.82], [-8.09, 0.03, 23.74], [-8.08, 3.25, 23.68], [-9.67, 2.69, 24.68], [-0.0, 0.7, 24.71], [-6.41, 5.1, 26.62], [-6.46, 3.11, 26.47], [-8.12, 2.76, 27.54], [-8.03, 0.67, 27.47], [-9.51, 4.25, 46.84], [-8.29, 0.34, 45.89], [-7.08, 4.25, 44.96], [-9.5, 4.24, 44.21], [-8.32, 2.92, 43.24], [-7.09, 4.21, 42.24], [-9.52, 4.2, 41.62], [-8.31, 0.31, 40.61], [-7.1, 4.21, 39.58], [-9.52, 4.21, 39.05], [-8.31, 2.91, 38.02], [-7.1, 4.21, 36.99], [-9.52, 4.21, 36.45], [-8.31, 0.31, 35.42], [-7.08, 4.19, 34.46], [-9.39, 4.64, 33.63], [-8.18, 3.08, 32.98], [-6.86, 4.11, 31.79], [-9.49, 4.7, 30.72], [-8.15, 0.43, 29.57], [-7.12, 3.93, 29.03], [-4.66, 4.25, 46.84], [-3.44, 0.34, 45.89], [-2.23, 4.25, 44.96], [-4.66, 4.24, 44.21], [-3.47, 2.92, 43.24], [-2.24, 4.21, 42.24], [-4.67, 4.2, 41.62], [-3.46, 0.31, 40.61], [-2.25, 4.21, 39.58], [-4.67, 4.21, 39.05], [-3.46, 2.91, 38.02], [-2.25, 4.21, 36.99], [-4.67, 4.21, 36.45], [-3.46, 0.31, 35.42], [-2.21, 4.21, 34.46], [-4.53, 4.66, 33.62], [-3.33, 3.07, 33.03], [-2.03, 3.98, 31.8], [-4.59, 4.87, 30.58], [-3.29, 0.45, 29.2], [-2.11, 3.92, 28.95], [-2.24, 1.65, 46.84], [-1.02, 2.94, 45.89], [-9.5, 1.65, 44.96], [-2.23, 1.64, 44.21], [-1.04, 0.31, 43.24], [-9.52, 1.61, 42.24], [-2.24, 1.6, 41.62], [-1.04, 2.91, 40.61], [-9.52, 1.61, 39.58], [-2.25, 1.61, 39.05], [-1.04, 0.31, 38.02], [-9.52, 1.61, 36.99], [-2.25, 1.61, 36.45], [-1.04, 2.91, 35.42], [-9.18, 2.01, 34.53], [-1.99, 1.63, 33.67], [-0.96, 0.43, 32.37], [-9.48, 2.05, 31.84], [-2.06, 1.3, 30.63], [-0.93, 3.0, 30.28], [-9.31, 2.08, 29.1], [-7.08, 1.65, 46.84], [-5.87, 2.94, 45.89], [-4.65, 1.65, 44.96], [-7.08, 1.64, 44.21], [-5.89, 0.31, 43.24], [-4.67, 1.61, 42.24], [-7.09, 1.6, 41.62], [-5.89, 2.91, 40.61], [-4.67, 1.61, 39.58], [-7.1, 1.61, 39.05], [-5.89, 0.31, 38.02], [-4.67, 1.61, 36.99], [-7.1, 1.61, 36.45], [-5.89, 2.91, 35.42], [-4.36, 1.98, 34.52], [-6.83, 1.65, 33.63], [-5.72, 0.53, 32.34], [-4.65, 2.19, 31.82], [-6.84, 1.43, 30.67], [-5.7, 3.16, 30.23], [-4.34, 2.29, 29.08]], "relaxed_positions_A": [[-4.86, 5.03, 7.25], [-4.85, 3.22, 6.92], [-3.23, 2.61, 7.73], [-3.24, 0.64, 7.85], [-3.23, 5.19, 9.76], [-3.23, 3.23, 9.68], [-4.85, 2.62, 10.6], [-4.85, 0.64, 10.63], [-4.85, 0.0, 12.49], [-4.85, 3.23, 12.49], [-3.23, 2.6, 13.42], [-3.23, 0.63, 13.42], [-3.23, 0.0, 15.29], [-3.23, 3.23, 15.29], [-4.85, 2.6, 16.22], [-4.85, 0.63, 16.22], [-4.85, 0.0, 18.08], [-4.85, 3.23, 18.08], [-3.23, 2.6, 19.02], [-3.23, 0.63, 19.02], [-3.23, 0.0, 20.88], [-3.23, 3.23, 20.88], [-4.85, 2.6, 21.82], [-4.85, 0.63, 21.82], [-4.91, 5.18, 23.66], [-4.9, 3.21, 23.66], [-6.5, 2.55, 24.61], [-6.46, 0.57, 24.72], [-3.2, 5.17, 26.25], [-3.28, 3.21, 26.27], [-4.81, 2.41, 27.19], [-4.67, 0.34, 27.48], [-1.62, 5.03, 7.25], [-1.62, 3.22, 6.92], [-0.0, 2.61, 7.73], [-0.01, 0.64, 7.85], [-0.0, 5.19, 9.76], [-0.0, 3.23, 9.68], [-1.62, 2.62, 10.6], [-1.62, 0.64, 10.63], [-1.62, 0.0, 12.49], [-1.62, 3.23, 12.49], [0.0, 2.6, 13.42], [0.0, 0.63, 13.42], [0.0, 0.0, 15.29], [0.0, 3.23, 15.29], [-1.62, 2.6, 16.22], [-1.62, 0.63, 16.22], [-1.62, 0.0, 18.08], [-1.62, 3.23, 18.08], [0.0, 2.6, 19.02], [0.0, 0.63, 19.02], [0.0, 0.0, 20.88], [0.0, 3.23, 20.88], [-1.62, 2.6, 21.82], [-1.62, 0.63, 21.82], [-1.54, 0.03, 23.67], [-1.56, 3.26, 23.66], [-3.22, 2.59, 24.44], [-3.23, 0.63, 24.46], [-0.11, 0.21, 26.64], [-0.01, 3.42, 26.52], [-1.69, 2.81, 27.32], [-1.86, 0.86, 27.46], [-8.09, 5.03, 7.25], [-8.08, 3.22, 6.92], [-6.47, 2.61, 7.73], [-6.47, 0.64, 7.85], [-6.47, 5.19, 9.76], [-6.47, 3.23, 9.68], [-8.08, 2.62, 10.6], [-8.08, 0.64, 10.63], [-8.08, 0.0, 12.49], [-8.08, 3.23, 12.49], [-6.46, 2.6, 13.42], [-6.46, 0.63, 13.42], [-6.46, 0.0, 15.29], [-6.46, 3.23, 15.29], [-8.08, 2.6, 16.22], [-8.08, 0.63, 16.22], [-8.08, 0.0, 18.08], [-8.08, 3.23, 18.08], [-6.46, 2.6, 19.02], [-6.46, 0.63, 19.02], [-6.46, 0.0, 20.88], [-6.46, 3.23, 20.88], [-8.08, 2.6, 21.82], [-8.08, 0.63, 21.82], [-8.09, 0.03, 23.74], [-8.08, 3.25, 23.68], [-9.68, 2.69, 24.68], [-0.0, 0.7, 24.71], [-6.41, 5.09, 26.63], [-6.46, 3.11, 26.47], [-8.12, 2.77, 27.55], [-8.04, 0.67, 27.46], [-9.51, 4.24, 46.83], [-8.3, 0.33, 45.88], [-7.08, 4.24, 44.95], [-9.51, 4.23, 44.2], [-8.32, 2.9, 43.23], [-7.1, 4.2, 42.24], [-9.52, 4.19, 41.61], [-8.32, 0.3, 40.61], [-7.1, 4.2, 39.58], [-9.53, 4.2, 39.04], [-8.32, 2.9, 38.01], [-7.1, 4.2, 36.99], [-9.53, 4.2, 36.45], [-8.32, 0.3, 35.42], [-7.08, 4.19, 34.46], [-9.39, 4.64, 33.63], [-8.18, 3.08, 32.98], [-6.86, 4.11, 31.79], [-9.49, 4.71, 30.72], [-8.15, 0.44, 29.57], [-7.12, 3.94, 29.03], [-4.66, 4.24, 46.83], [-3.45, 0.33, 45.88], [-2.23, 4.24, 44.95], [-4.66, 4.23, 44.2], [-3.47, 2.9, 43.23], [-2.25, 4.2, 42.24], [-4.67, 4.19, 41.61], [-3.47, 0.3, 40.61], [-2.25, 4.2, 39.58], [-4.68, 4.2, 39.04], [-3.47, 2.9, 38.01], [-2.25, 4.2, 36.99], [-4.68, 4.2, 36.45], [-3.47, 0.3, 35.42], [-2.21, 4.21, 34.46], [-4.53, 4.66, 33.62], [-3.33, 3.07, 33.03], [-2.03, 3.99, 31.81], [-4.58, 4.86, 30.58], [-3.28, 0.44, 29.21], [-2.12, 3.91, 28.95], [-2.24, 1.64, 46.83], [-1.02, 2.93, 45.88], [-9.51, 1.64, 44.95], [-2.24, 1.63, 44.2], [-1.05, 0.3, 43.23], [-9.52, 1.6, 42.24], [-2.25, 1.59, 41.61], [-1.05, 2.9, 40.61], [-9.53, 1.6, 39.58], [-2.25, 1.6, 39.04], [-1.04, 0.3, 38.01], [-9.53, 1.6, 36.99], [-2.25, 1.6, 36.45], [-1.05, 2.9, 35.42], [-9.17, 2.01, 34.53], [-1.99, 1.63, 33.67], [-0.96, 0.44, 32.36], [-9.49, 2.05, 31.84], [-2.07, 1.31, 30.64], [-0.94, 3.01, 30.28], [-9.31, 2.09, 29.1], [-7.09, 1.64, 46.83], [-5.87, 2.93, 45.88], [-4.66, 1.64, 44.95], [-7.09, 1.63, 44.2], [-5.9, 0.3, 43.23], [-4.67, 1.6, 42.24], [-7.1, 1.59, 41.61], [-5.89, 2.9, 40.61], [-4.68, 1.6, 39.58], [-7.1, 1.6, 39.04], [-5.89, 0.3, 38.01], [-4.68, 1.6, 36.99], [-7.1, 1.6, 36.45], [-5.89, 2.9, 35.42], [-4.35, 1.98, 34.52], [-6.83, 1.66, 33.63], [-5.72, 0.53, 32.34], [-4.66, 2.2, 31.82], [-6.84, 1.43, 30.67], [-5.7, 3.16, 30.23], [-4.35, 2.29, 29.08]], "largest_force_eV_per_A": 0.027}, "run_times": ["structure search with the learned potential PET-MAD and D3 (180 atoms): 364 s on 16 vCPUs (AMD EPYC).", "r²SCAN+rVV10 potentials and edges of a bulk crystal in our DFT code, 2 runs (4 to 6 atoms): 4 s each on 16 vCPUs (AMD EPYC).", "HSE06 band edges of a bulk crystal in our DFT code, 2 runs (4 to 6 atoms): 7 to 13 s each on 16 vCPUs (AMD EPYC, Intel Xeon).", "r²SCAN+rVV10 relaxation of a slab in our DFT code, 3 runs (84 to 180 atoms): 38 to 283 s each on 16 vCPUs (AMD EPYC).", "r²SCAN+rVV10 single point of a slab in our DFT code, 3 runs (84 to 180 atoms): 29 to 171 s each on 16 vCPUs (AMD EPYC)."]}